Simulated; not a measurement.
{"formula": "RaCaGdBiO6", "space_group": "C2/c", "property": "Bader charges", "method": {"name": "r²SCAN, with Bader's analysis of the density", "program": "our DFT code", "known_error": "In our tests on over 100 crystals, our DFT code's and VASP's mean charges of an element differed by 0.01 e in the median, and by about 0.3 e at most, in perchlorates, where our DFT code's match a calculation with all the electrons."}, "notes": ["A Bader charge is not an oxidation state: in a salt it's usually smaller, and in an alloy it also counts how the atoms share the space.", "Our own script averages the atoms' charges, and gives any maximum of the density on a bond between two like atoms of a non-metal or metalloid to those atoms.", "The values leave out spin–orbit coupling.", "The remaining notes are on the crystal's structure and ground state.", "Nearly all the compounds of Ra from which the hull is built are copies of like elements' compounds, so a missing competing phase is likelier than usual.", "The gap in r²SCAN is typically 20 to 30% too narrow, by our tests.", "r²SCAN can choose the wrong magnetic order, or give one to a crystal that really has none."], "caution": "The crystal's structure or ground state is in some doubt; see the notes after the results.", "values": {"mean_charges_e": {"Ra": 1.6, "Ca": 1.64, "Gd": 2.13, "Bi": 2.57, "O": -1.32}, "mean_basin_volumes_Å3": {"Ra": 25.0, "Ca": 13.7, "Gd": 14.3, "Bi": 12.5, "O": 15.1}}, "structure": {"cell": {"a": 8.531, "b": 8.494, "c": 8.603, "beta": 90.05}, "sites": [["Ra", "4e", 0, 0.5125, 0.25], ["Ca", "4e", 0, 0.0167, 0.25], ["Gd", "4c", 0.25, 0.25, 0], ["Bi", "4d", 0.25, 0.25, 0.5], ["O", "8f", 0.0116, 0.1972, 0.5575], ["O", "8f", 0.1915, 0.2242, 0.2602], ["O", "8f", 0.2077, 0.4912, 0.4979]], "relaxed_in": "r²SCAN", "starting_structure": "a guess, made by putting other elements into another crystal's structure, with its cell estimated from like compounds, by learned potentials and a fit to DFT's volumes"}, "ground_state": {"method": "r²SCAN", "program": "our DFT code", "energy_above_hull_meV_per_atom": 64, "magnetic_order": "antiferromagnetic", "kind_of_order_is_decided_in_this_method": false}, "notes_on_the_results": {"notes": ["The remaining notes are on the crystal's structure and ground state.", "The crystal's relaxation began in space group P-1 with 20 atoms in the primitive cell, and ended within 0.03 Å of the higher symmetry of space group C2/c.", "Another structure of this formula, one built by analogy with a form of BaCaGdBiO₆, in space group P222, lies 10 meV per atom below the crystal.", "The magnetic order is undecided, since the lowest states are too close to rank with confidence.", "The gap depends on the order: in r²SCAN and on the same k-points, another state, with a net moment of 7.0 μB per formula unit, has a gap that is 0.12 eV narrower."]}, "run_times": {"this_property": ["Our DFT code, r²SCAN single point with Bader charges (20 atoms, 108 k-points, spin-polarised): 74 s on 16 vCPUs (Intel Xeon)."]}}